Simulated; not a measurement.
{"property": "nucleation of a metal on a surface: a small cluster, flat against heaped", "metal": "Ir", "atoms": 4, "substrate": "bare MgO(100)", "series": ["Ir clusters on bare MgO(100), by the number of atoms", "Clusters of 4 atoms on bare MgO(100), by the metal", "Clusters of 4 Ir atoms, by the substrate"], "slab": "The slab was cut from the bulk crystal, with 3 planes, of which the lowest is held. Its back is bare and relaxed. Its cell has 96 atoms.", "method": "Plane-wave PAW DFT, with a dipole correction, a 2×2 k-mesh shifted off Γ and 0.03 eV of Gaussian smearing, from which the energies are extrapolated to none. r²SCAN+rVV10 (cutoff 570 eV) chose the structures. PBEsol (510 eV) and rev-vdW-DF2 (510 eV) relaxed those again wherever they give a value, with no wider search. All are on r²SCAN+rVV10's lattice. HSE06+D3(BJ) (510 eV) gives single points on r²SCAN+rVV10's structures. In the DFT code each final energy had a search for lower electronic states with collinear spins, which doesn't try every magnetic order. There is no spin–orbit, zero-point or thermal term, and no vibrations were calculated. The free atom is in each method's lowest state, which needn't be the real atom's.", "search": "The learned potentials PET-MAD-S v1.6.0 and PET-OMat-S v1.0.0 (with D3) and a third one relaxed 450 random, grown and altered starts, and any that split or came within 4.3 Å of its periodic image was dropped. r²SCAN+rVV10 at 450 eV on a 1×1 k-mesh shifted off Γ began to relax 20 of their low structures, and went on with 7, of which 3 had the full settings. A potential also chose some of the relaxations' steps, but every structure here ends on DFT's own forces (at most 0.06 eV/Å, or 0.08 in the other relaxed methods).", "definitions": "A cluster is heaped if an atom sits on top of others, or stands over 1.2 Å above one and clearly further from the slab, so an upright one counts. Any other is called flat, and can be tilted, puckered or even three-dimensional. Either may be a saddle. One under which a bond of the slab has parted counts apart, as reacted. Reactions, alloying and defects weren't searched for. But for their difference, the energies are of the lower of flat and heaped, and a positive binding is a gain.", "known_errors": "This method missed our own marks against measurements. In r²SCAN+rVV10, dimers' binding on metals had a median error of 47% (0.09 eV; always guessing the measured median gives 34%), too strong in 6 of 14, with the right sign in 10 of 11 changes over 0.1 eV. Lone atoms' binding, nearly all on metals, had a median error of 26% (0.53 eV; always guessing the measured median gives 15%), too strong in 21 of 26, with the right sign in 48 of 62 changes over 0.1 eV. Whether the flat cluster of six is the lower gave the observed wetting in 50 of 59 pairs, and wrongly said 'wets' in 9 and 'does not wet' in 0, while guessing that metals alone are wetted gets 50. No nitride, silica or passivated face was among these. A search of twice the effort from another seed, on 25 random pairs of this sort, ended over 0.1 eV lower for 8 of 129 structures and as much higher for 1 (by at most 1.2 eV, or 11% of that one's binding against free atoms). It found 6 forms that the first hadn't, and missed 3. With a denser mesh (and a metal one layer thicker) or a wider sheet, the binding per atom of 12 clusters of four against free atoms moved by at most 0.09 eV (2%). Heaped less flat moved by at most 0.11 eV (10% of its mean size), but for one case whose new search missed the lowest heap, by 2.0 eV.", "note": "Its flat form's atoms differ in height by 0.9 Å, so that form isn't a level layer.", "energies_eV": {"heaped less flat, for the whole cluster (positive if flat is lower)": {"r²SCAN+rVV10": -0.97, "PBEsol": -1.16, "rev-vdW-DF2": -1.13, "HSE06+D3(BJ)": -0.77}, "binding per atom, against lone adatoms": {"r²SCAN+rVV10": 2.26, "PBEsol": 2.65, "rev-vdW-DF2": 2.43, "HSE06+D3(BJ)": 1.89}, "binding of the last atom, against a lone adatom": {"r²SCAN+rVV10": 3.13, "PBEsol": 4.03, "rev-vdW-DF2": 3.74}, "energy per atom over the bulk metal": {"r²SCAN+rVV10": 3.24, "PBEsol": 3.31, "rev-vdW-DF2": 3.1}, "binding per atom, against free atoms": {"r²SCAN+rVV10": 4.34, "PBEsol": 5.07, "rev-vdW-DF2": 4.61, "HSE06+D3(BJ)": 3.95}, "binding against two clusters, of 2 and 2 atoms": {"r²SCAN+rVV10": 4.06, "PBEsol": 4.97, "rev-vdW-DF2": 4.53, "HSE06+D3(BJ)": 3.38}}, "agreement_on_the_sign": {"heaped less flat, for the whole cluster (positive if flat is lower)": "all 4 methods agree", "binding per atom, against lone adatoms": "all 4 methods agree"}, "structures_in_r²SCAN+rVV10": {"surface_cell_ang": [[11.87, 0.0], [0.0, 11.87]], "flat": {"shape": "three-dimensional", "raised_atoms": 0, "distances_between_neighbours_ang": [2.38, 2.43, 2.43, 2.43, 2.43], "each_atom's_nearest_in_the_slab_ang": ["Mg 3.26", "Mg 3.19, Mg 3.20, O 3.32, O 3.45", "O 2.06", "O 2.06"], "heights_over_the_clean_slab's_highest_atom_but_H_ang": [2.94, 2.87, 2.09, 2.09], "largest_move_of_a_slab_atom_but_H_ang": 0.35, "bader_charge_e": -0.57, "atoms'_Hirshfeld_moments_muB": [0.0, 0.0, -0.7, 0.7], "moment_of_the_cell_muB": 0.0, "highest_filled_and_lowest_empty_level_on_the_mesh_from_the_vacuum_eV": [-4.86, -3.83], "binding_within_the_cluster_lifted_off_and_frozen_eV": 12.41, "binding_of_that_frozen_cluster_to_the_slab_eV": 3.98, "distance_to_its_periodic_image_ang": 8.0, "atoms_from_its_middle_ang": ["Ir 1.18 0.00 0.44", "Ir -1.20 0.00 0.37", "Ir 0.01 -1.96 -0.41", "Ir 0.01 1.96 -0.41"], "nearest_slab_atoms_ang": ["O 0.01 3.05 -2.15", "O 0.01 -3.05 -2.15", "Mg -1.54 -1.39 -2.48", "Mg -1.54 1.40 -2.48", "Mg 1.57 -1.39 -2.48", "Mg 1.57 1.40 -2.48", "O 0.01 0.00 -2.72"]}, "heaped": {"shape": "planar", "raised_atoms": 2, "distances_between_neighbours_ang": [2.3, 2.3, 2.32, 2.38, 3.28, 3.29], "each_atom's_nearest_in_the_slab_ang": ["O 2.06", "O 2.05", "O 4.34", "O 4.34"], "heights_over_the_clean_slab's_highest_atom_but_H_ang": [2.04, 2.04, 4.34, 4.34], "largest_move_of_a_slab_atom_but_H_ang": 0.17, "bader_charge_e": -0.51, "atoms'_Hirshfeld_moments_muB": [-0.3, 0.4, 0.4, 1.5], "moment_of_the_cell_muB": 2.0, "highest_filled_and_lowest_empty_level_on_the_mesh_from_the_vacuum_eV": [-4.43, -3.81], "binding_within_the_cluster_lifted_off_and_frozen_eV": 13.5, "binding_of_that_frozen_cluster_to_the_slab_eV": 3.86, "distance_to_its_periodic_image_ang": 9.5, "atoms_from_its_middle_ang": ["Ir -1.19 -0.04 -1.15", "Ir 1.19 -0.03 -1.15", "Ir -1.16 0.03 1.15", "Ir 1.16 0.04 1.15"], "nearest_slab_atoms_ang": ["O 1.55 -0.04 -3.17", "O -1.54 -0.04 -3.18", "Mg 0.00 1.60 -3.17", "Mg 0.00 -1.67 -3.17", "Mg -3.01 -1.58 -3.19", "Mg 3.02 1.50 -3.20", "Mg -3.01 1.51 -3.20", "Mg 3.02 -1.58 -3.20"]}}, "states_in_HSE06+D3(BJ)": {"flat": {"moment_of_the_cell_muB": 0.0, "highest_filled_and_lowest_empty_level_on_the_mesh_from_the_vacuum_eV": [-5.14, -3.35]}, "heaped": {"moment_of_the_cell_muB": 4.0, "highest_filled_and_lowest_empty_level_on_the_mesh_from_the_vacuum_eV": [-4.69, -3.39]}, "clean slab": {"band_edges_from_the_vacuum_on_a_2x2_mesh_through_Gamma_eV": [-6.11, -1.22]}, "D3's_part_of_heaped_less_flat_which_can_jump_with_coordination_eV": 0.28}, "lone_adatom": {"binding_against_the_free_atom_eV": {"r²SCAN+rVV10": 2.08, "PBEsol": 2.41, "rev-vdW-DF2": 2.18, "HSE06+D3(BJ)": 2.06}, "in_r²SCAN+rVV10": {"each_atom's_nearest_in_the_slab_ang": ["O 1.98"], "heights_over_the_clean_slab's_highest_atom_but_H_ang": [1.96], "largest_move_of_a_slab_atom_but_H_ang": 0.08, "bader_charge_e": -0.35, "atoms'_Hirshfeld_moments_muB": [1.0], "moment_of_the_cell_muB": 1.0, "highest_filled_and_lowest_empty_level_on_the_mesh_from_the_vacuum_eV": [-4.47, -3.38]}}, "free_atom's_unpaired_electrons": {"r²SCAN+rVV10": 3.0, "PBEsol": 3.0, "rev-vdW-DF2": 3.0, "HSE06+D3(BJ)": 3.0}, "bulk_metal_cohesive_energy_eV": {"r²SCAN+rVV10": 7.58, "PBEsol": 8.38, "rev-vdW-DF2": 7.71}, "clean_slab_in_r²SCAN+rVV10": {"band_edges_from_the_vacuum_on_a_2x2_mesh_through_Gamma_eV": [-5.46, -1.36]}, "other_runs": "Those of the lone adatom, the clean slab and the other references are in this pair's record of two atoms, and each smaller cluster's in its own.", "run_times": ["relaxations with a learned potential, and not DFT, 5 runs (100 atoms): 1 to 15 s each on one shared H100.", "search for a cluster's structures on the learned potential PET-MAD-S v1.6.0 (100 atoms): 489 s on 8 vCPUs (AMD EPYC).", "search for a cluster's structures on the learned potential PET-OMat-S v1.0.0 (100 atoms): 296 s on 8 vCPUs (Intel Xeon).", "r²SCAN+rVV10 points of a first look at a cluster, in the DFT code, 8 runs (100 atoms): 204 to 803 s each on 8 vCPUs (AMD EPYC, Intel Xeon).", "r²SCAN+rVV10 points of a first look at a cluster (first steps chosen on PET-MAD-S v1.6.0, corrected to them), in the DFT code, 5 runs (100 atoms): 303 to 1,046 s each on 8 vCPUs (Intel Xeon).", "r²SCAN+rVV10 points of a first look at a cluster (first steps chosen on PET-OMat-S v1.0.0, corrected to them), in the DFT code, 7 runs (100 atoms): 170 to 609 s each on 8 vCPUs (AMD EPYC, Intel Xeon).", "r²SCAN+rVV10 points that relax a cluster (first steps chosen on PET-OMat-S v1.0.0, corrected to them), in the DFT code, 4 runs (100 atoms): 202 to 1,632 s each on 8 vCPUs (AMD EPYC, Intel Xeon).", "r²SCAN+rVV10 points that relax a cluster (first steps chosen on PET-MAD-S v1.6.0, corrected to them), in the DFT code, 2 runs (100 atoms): 133 to 452 s each on 8 vCPUs (AMD EPYC).", "r²SCAN+rVV10 points that relax a cluster, in the DFT code (100 atoms): 225 s on 8 vCPUs (Intel Xeon).", "r²SCAN+rVV10 points that relax a cluster, with the search for lower states (first steps chosen on PET-OMat-S v1.0.0, corrected to them), in the DFT code (100 atoms): 2,544 s on 16 vCPUs (Intel Xeon).", "r²SCAN+rVV10 points that relax a cluster, with the search for lower states (first steps chosen on PET-MAD-S v1.6.0, corrected to them), in the DFT code (100 atoms): 1,365 s on 16 vCPUs (AMD EPYC).", "r²SCAN+rVV10 points that relax a cluster, with the search for lower states, in the DFT code (100 atoms): 873 s on 16 vCPUs (AMD EPYC).", "PBEsol points that relax a cluster, with the search for lower states (first steps chosen on PET-OMat-S v1.0.0, corrected to them), in the DFT code (100 atoms): 305 s on 16 vCPUs (AMD EPYC).", "rev-vdW-DF2 points that relax a cluster, with the search for lower states (first steps chosen on PET-OMat-S v1.0.0, corrected to them), in the DFT code (100 atoms): 534 s on 16 vCPUs (Intel Xeon).", "HSE06+D3(BJ) single point of a cluster on its slab, with the search for lower states, in the DFT code, 2 runs (100 atoms): 176 to 215 s each on one H200.", "r²SCAN+rVV10 single points of a cluster lifted off its slab, with the search for lower states, in the DFT code, 2 runs (4 atoms): 155 to 280 s each on 8 vCPUs (AMD EPYC).", "PBEsol points that relax a cluster, with the search for lower states (first steps chosen on PET-MAD-S v1.6.0, corrected to them), in the DFT code (100 atoms): 174 s on 16 vCPUs (AMD EPYC).", "rev-vdW-DF2 points that relax a cluster, with the search for lower states (first steps chosen on PET-MAD-S v1.6.0, corrected to them), in the DFT code (100 atoms): 257 s on 16 vCPUs (AMD EPYC)."]}